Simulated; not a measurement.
{"formula": "NaCa3PtO6", "space_group": "R-3c", "property": "orbital make-up of the electronic states", "method": {"name": "r²SCAN, with Löwdin's projections of the states", "program": "our DFT code", "known_error": "In our tests on 61 crystals, our DFT code and VASP agreed within 0.05 eV on a centre and 1 point on a share nine times in ten, but another choice of orbitals often changes a share by 10 to 60% of itself, and typically moves a centre by 0.1 eV, or by 0.3 for an early metal's d and 0.7 for a metal's p."}, "notes": ["Our DFT code projects the states on free atoms' orbitals, made orthogonal by Löwdin's method, and our own script averages over energy, so counts and shares are approximate.", "A shell's centre is the mean energy of the middle 80% of its filled states, over all its element's atoms, and its marks are the means around their 10% and 90% points. Its count includes its share of the bonds, so a formally empty shell has one too.", "What a shell has below the lowest energy that is counted, as in the 2s bands of N, O and F, is left out, so its count can be short.", "Energies are from the Fermi level, and states are counted down to −12 eV. A shell may have gaps between its marks, so its centre is a mean and needn't be a level. Weight in a distant band can pull a mark far out, and the centre too.", "Densities of states are of both spins, and are converged to about 5%, except beside narrow peaks and in dips. Those at the Fermi level are averaged over about 0.1 eV, so beside a steep edge they take in its tail.", "The rest of the states lies in shells that aren't named, such as most elements' outer s, or in no orbital, as between the atoms. Most metals' empty p shells aren't projected on, so their neighbours' counts and shares take in part of that weight.", "The empty d shell of Ca is projected on for the shares, and not for the counts.", "The d shell of Ca is wide enough to take in part of the neighbours' states, so its weight at the Fermi level can be too high.", "These states are calculated without spin–orbit coupling, which would split Pt 5d.", "The remaining notes are on the crystal's structure and ground state.", "Without a U, r²SCAN can turn an insulating oxide or halide with moments into a metal.", "The magnetic orders were compared without spin–orbit coupling, which is strong on Pt, and can change which is lowest.", "r²SCAN can give a metal moments that are too large, or that the real one lacks, and can choose the wrong order."], "caution": "The crystal's structure or ground state is in some doubt; see the notes after the results.", "values": {"filled_shells": {"Pt 5d": {"electrons_per_atom": 7.4, "centre_eV": -4.57, "lower_mark_eV": -6.0, "upper_mark_eV": -0.4}, "O 2p": {"electrons_per_atom": 5.2, "centre_eV": -2.53, "lower_mark_eV": -5.5, "upper_mark_eV": -0.8}}, "states_at_the_fermi_level_per_eV_per_atom": 0.29, "mean_states_per_eV_per_atom_in_ranges_from_the_fermi_level": {"−1.5 to 0 eV": 0.63, "−0.3 to 0 eV": 0.48, "0 to 0.3 eV": 0.3, "0 to 1.5 eV": 0.06}, "shares_at_the_fermi_level_percent": {"O 2p": 60, "Pt 5d": 34, "Ca 3d": 3, "the rest": 3}, "states_at_the_fermi_level_per_eV_per_atom_of_its_element": {"Ca 3d": 0.032, "Pt 5d": 1.11, "O 2p": 0.32}}, "structure": {"cell": {"a": 9.217, "c": 11.158}, "sites": [["Na", "6a", 0, 0, 0.25], ["Ca", "18e", 0.357, 0, 0.25], ["Pt", "6b", 0, 0, 0], ["O", "36f", 0.0323, 0.1922, 0.3992]], "relaxed_in": "r²SCAN", "starting_structure": "a guess, made by putting other elements into another crystal's structure, and relaxing or resizing it with learned potentials"}, "ground_state": {"method": "r²SCAN", "program": "our DFT code", "energy_above_hull_meV_per_atom": 0, "magnetic_order": "ferromagnetic"}, "notes_on_the_results": {"notes": ["Within 1.5 eV of the Fermi level the density of states, per eV and atom and averaged over about 0.1 eV, is highest (1.10) at −1.35 eV. It stays above half of that from −2.63 to −1.02 eV, which reaches beyond those 1.5 eV. Within 1.5 eV of the Fermi level it is lowest (0.000) at the upper end of that range.", "The remaining notes are on the crystal's structure and ground state.", "The Pt ions lie on a symmetry axis and, by a rough count from the net moment, may have their d level partly filled. Uniform strains that split it led to no clearly lower state, but no run started from a Jahn–Teller distortion that alternates from ion to ion. So r²SCAN could have missed a gap that needs such a distortion, or an order of the orbitals or charges.", "The ground state's Fermi level lies about 0.3 eV below a gap of about 2.7 eV, with 2 holes between them for every 22 atoms."]}, "run_times": {"this_property": ["Our DFT code, r²SCAN single point with density of states, 2 runs (22 atoms, 6×6×6 k-mesh, 10×10×10 k-mesh for the density of states, spin-polarised): 39 to 46 s each on 16 vCPUs (AMD EPYC).", "Of these, the runs added for the analysis of the shells (methods run: r²SCAN) used 10 vCPU-minutes.", "Of these, the runs added for the analysis of the Fermi level (methods run: r²SCAN) used 12 vCPU-minutes.", "A calculation may also rest on runs that weren't added for it."]}}